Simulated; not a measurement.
{"series": "added F, on a rearranged form of bare C54-TiSi₂(001)", "what_changes": "the coverage", "about": "These values are gathered from the members' own records, and the series may have further members that aren't given here. A pair of members is compared in the methods that have both. The methods disagree on it if two put it in opposite orders, each by more than any stated margin, and it's otherwise too close to tell if one is within that margin. Signs are counted likewise. A percentage is null where the mean size is within the margin. Agreement between methods doesn't show that they're right.", "quantities": [{"quantity": "the mean energy of 1/2 F₂(g) → F(surface), in eV", "methods_and_checks": ["r²SCAN+rVV10, on the lowest structures that a search on learned potentials and DFT's relaxations found. A mean or a change counts from the starting surface. RPBE and rev-vdW-DF2 are single points on the r²SCAN+rVV10 structures and lattice, and of those only rev-vdW-DF2 has dispersion. The cell keeps the untreated lattice, so a modified layer can be strained. Energies have no zero-point, thermal or spin–orbit terms, and none is a barrier. These values haven't been checked against measurements. The starting surface is a rearranged form, which a search with nothing added found below the surface as it was first made."], "members": [{"member": "0.6 per nm², or 1/8 for each (1×1) cell of the unreconstructed face", "note": "Back bonds broken in the cell: 5. Added atoms that lie beneath a neighbour: 0. Atoms other than H, N, O, S and halogens that lie over 1.2 Å from the starting places that they best match: 1 Si (up to 2.1 Å). New bonds among the surface's own atoms: 2 Si–Si.", "r²SCAN+rVV10": -4.77, "RPBE": -3.94, "rev-vdW-DF2": -4.41}, {"member": "3.8 per nm², or 3/4 for each (1×1) cell of the unreconstructed face", "note": "Back bonds broken in the cell: 13. Added atoms that lie beneath a neighbour: 0. Atoms other than H, N, O, S and halogens that lie over 1.2 Å from the starting places that they best match: 4 Si (up to 3.8 Å) and 2 Ti (up to 3.9 Å). New bonds among the surface's own atoms: 12 Si–Ti and 5 Si–Si. These changes count from the rearranged start. Of the back bonds of the surface as it was first made it breaks fewer (none), so some may only undo that rearrangement.", "r²SCAN+rVV10": -4.6, "RPBE": -4.2, "rev-vdW-DF2": -4.46}, {"member": "5.1 per nm², or 1 for each (1×1) cell of the unreconstructed face", "note": "Back bonds broken in the cell: 15. Added atoms that lie beneath a neighbour: 0. Atoms other than H, N, O, S and halogens that lie over 1.2 Å from the starting places that they best match: 3 Si (up to 4.0 Å) and 2 Ti (up to 3.9 Å). New bonds among the surface's own atoms: 12 Si–Ti and 10 Si–Si. These changes count from the rearranged start. Of the back bonds of the surface as it was first made it breaks fewer (none), so some may only undo that rearrangement.", "r²SCAN+rVV10": -4.59, "RPBE": -4.18, "rev-vdW-DF2": -4.45}, {"member": "7.7 per nm², or 3/2 for each (1×1) cell of the unreconstructed face", "note": "Back bonds broken in the cell: 35. Added atoms that lie beneath a neighbour: 1. Atoms other than H, N, O, S and halogens that lie over 1.2 Å from the starting places that they best match: 10 Si (up to 3.4 Å; 1 lifted by over 1.5 Å, and at most 2.7) and 3 Ti (up to 4.4 Å). With so many moved, another matching of the atoms could give far fewer broken and new bonds. New bonds among the surface's own atoms: 2 Ti–Ti, 14 Si–Ti and 13 Si–Si.", "r²SCAN+rVV10": -4.46, "RPBE": -3.87, "rev-vdW-DF2": -4.22}, {"member": "11.5 per nm², or 9/4 for each (1×1) cell of the unreconstructed face", "note": "Back bonds broken in the cell: 40. Added atoms that lie beneath a neighbour: 5. Atoms other than H, N, O, S and halogens that lie over 1.2 Å from the starting places that they best match: 11 Si (up to 3.6 Å; 3 lifted by over 1.5 Å, and at most 3.1) and 3 Ti (up to 4.4 Å). With so many moved, another matching of the atoms could give far fewer broken and new bonds. New bonds among the surface's own atoms: 2 Ti–Ti, 14 Si–Ti and 13 Si–Si.", "r²SCAN+rVV10": -4.43, "RPBE": -3.84, "rev-vdW-DF2": -4.16}, {"member": "15.3 per nm², or 3 for each (1×1) cell of the unreconstructed face", "note": "Back bonds broken in the cell: 47. Added atoms that lie beneath a neighbour: 4. Atoms other than H, N, O, S and halogens that lie over 1.2 Å from the starting places that they best match: 12 Si (up to 4.1 Å; 4 lifted by over 1.5 Å, and at most 2.8) and 3 Ti (up to 4.5 Å). With so many moved, another matching of the atoms could give far fewer broken and new bonds. New bonds among the surface's own atoms: 1 Ti–Ti, 14 Si–Ti and 20 Si–Si.", "r²SCAN+rVV10": -4.41, "RPBE": -3.78, "rev-vdW-DF2": -4.14}, {"member": "23.0 per nm², or 9/2 for each (1×1) cell of the unreconstructed face", "note": "Back bonds broken in the cell: 51. Added atoms that lie beneath a neighbour: 8. Atoms other than H, N, O, S and halogens that lie over 1.2 Å from the starting places that they best match: 12 Si (up to 5.2 Å; 6 lifted by over 1.5 Å, and at most 3.1) and 3 Ti (up to 4.8 Å). With so many moved, another matching of the atoms could give far fewer broken and new bonds. New bonds among the surface's own atoms: 1 Ti–Ti, 7 Si–Si and 7 Si–Ti. Its own record lists a doubt.", "r²SCAN+rVV10": -4.32, "RPBE": -3.72, "rev-vdW-DF2": -4.04}, {"member": "30.6 per nm², or 6 for each (1×1) cell of the unreconstructed face", "note": "Back bonds broken in the cell: 55. Added atoms that lie beneath a neighbour: 12. Atoms other than H, N, O, S and halogens that lie over 1.2 Å from the starting places that they best match: 12 Si (up to 5.8 Å; 8 lifted by over 1.5 Å, and at most 4.9) and 3 Ti (up to 6.0 Å; 1 lifted by over 1.5 Å, and at most 4.2). With so many moved, another matching of the atoms could give far fewer broken and new bonds. New bonds among the surface's own atoms: 2 Ti–Ti, 6 Si–Si and 3 Si–Ti.", "r²SCAN+rVV10": -4.25, "RPBE": -3.68, "rev-vdW-DF2": -3.99}], "agreement": {"margin": 0.03, "all methods": {"on_each_member's_sign": {"agree": 8, "disagree": 0}, "on_each_pair's_order": {"agree": 23, "disagree": 2, "too_close_to_tell": 3}}, "RPBE against r²SCAN+rVV10": {"on_each_member's_sign": {"agree": 8, "disagree": 0}, "on_each_pair's_order": {"agree": 23, "disagree": 2, "too_close_to_tell": 3}, "mean_difference": 0.577, "mean_absolute_difference_as_percent_of_the_mean_size": 12.9, "mean_absolute_difference_in_changes_between_members_as_percent_of_their_mean_size": 74.9}, "rev-vdW-DF2 against r²SCAN+rVV10": {"on_each_member's_sign": {"agree": 8, "disagree": 0}, "on_each_pair's_order": {"agree": 23, "disagree": 2, "too_close_to_tell": 3}, "mean_difference": 0.245, "mean_absolute_difference_as_percent_of_the_mean_size": 5.5, "mean_absolute_difference_in_changes_between_members_as_percent_of_their_mean_size": 41.7}}}, {"quantity": "the change of the work function, in eV", "methods_and_checks": ["r²SCAN+rVV10, on the lowest structures that a search on learned potentials and DFT's relaxations found. A mean or a change counts from the starting surface. RPBE and rev-vdW-DF2 are single points on the r²SCAN+rVV10 structures and lattice, and of those only rev-vdW-DF2 has dispersion. The cell keeps the untreated lattice, so a modified layer can be strained. Energies have no zero-point, thermal or spin–orbit terms, and none is a barrier. These values haven't been checked against measurements. The starting surface is a rearranged form, which a search with nothing added found below the surface as it was first made. A rebuilt layer's shift of levels depends on the structure that its search ended in, which all the methods share. In 76 such layers a second search moved it by a mean 22% (0.24 eV) in r²SCAN+rVV10, and by up to 2 eV, with a change of sign. It moved 78 plain overlayers' shifts by a mean 4%, and seven of those by 0.05 to 0.5 eV."], "members": [{"member": "0.6 per nm², or 1/8 for each (1×1) cell of the unreconstructed face", "r²SCAN+rVV10": 0.04, "RPBE": 0.05, "rev-vdW-DF2": 0.04}, {"member": "3.8 per nm², or 3/4 for each (1×1) cell of the unreconstructed face", "r²SCAN+rVV10": 1.0, "RPBE": 1.0, "rev-vdW-DF2": 1.0}, {"member": "5.1 per nm², or 1 for each (1×1) cell of the unreconstructed face", "r²SCAN+rVV10": 1.54, "RPBE": 1.52, "rev-vdW-DF2": 1.51}, {"member": "7.7 per nm², or 3/2 for each (1×1) cell of the unreconstructed face", "r²SCAN+rVV10": 0.43, "RPBE": 0.45, "rev-vdW-DF2": 0.46}, {"member": "11.5 per nm², or 9/4 for each (1×1) cell of the unreconstructed face", "r²SCAN+rVV10": 0.51, "RPBE": 0.53, "rev-vdW-DF2": 0.52}, {"member": "15.3 per nm², or 3 for each (1×1) cell of the unreconstructed face", "r²SCAN+rVV10": 1.02, "RPBE": 1.03, "rev-vdW-DF2": 1.02}, {"member": "23.0 per nm², or 9/2 for each (1×1) cell of the unreconstructed face", "note": "Its own record lists a doubt.", "r²SCAN+rVV10": 1.18, "RPBE": 1.17, "rev-vdW-DF2": 1.19}, {"member": "30.6 per nm², or 6 for each (1×1) cell of the unreconstructed face", "r²SCAN+rVV10": 1.12, "RPBE": 1.1, "rev-vdW-DF2": 1.14}], "agreement": {"margin": 0.03, "all methods": {"on_each_member's_sign": {"agree": 8, "disagree": 0}, "on_each_pair's_order": {"agree": 27, "disagree": 0, "too_close_to_tell": 1}}, "RPBE against r²SCAN+rVV10": {"on_each_member's_sign": {"agree": 8, "disagree": 0}, "on_each_pair's_order": {"agree": 27, "disagree": 0, "too_close_to_tell": 1}, "mean_difference": 0.00125, "mean_absolute_difference_as_percent_of_the_mean_size": 1.6, "mean_absolute_difference_in_changes_between_members_as_percent_of_their_mean_size": 3.4}, "rev-vdW-DF2 against r²SCAN+rVV10": {"on_each_member's_sign": {"agree": 8, "disagree": 0}, "on_each_pair's_order": {"agree": 27, "disagree": 0, "too_close_to_tell": 1}, "mean_difference": 0.005, "mean_absolute_difference_as_percent_of_the_mean_size": 1.5, "mean_absolute_difference_in_changes_between_members_as_percent_of_their_mean_size": 3.5}}}, {"quantity": "the energy to take off Ti(g), in eV", "methods_and_checks": ["r²SCAN+rVV10. Each value is one local removal from the lowest structure that a search found, with ligands from within 5 Å. What stays behind was only relaxed, so a value is an upper bound, and can jump by several eV between members with the atom that was within reach and how well its hole heals. All the methods share those structures, so their agreement doesn't make such a jump a trend in etching. None has been checked against a measurement. RPBE and rev-vdW-DF2 are single points on the r²SCAN+rVV10 structures and lattice, and of those only rev-vdW-DF2 has dispersion. The cell keeps the untreated lattice, so a modified layer can be strained. Energies have no zero-point, thermal or spin–orbit terms, and none is a barrier."], "members": [{"member": "0.6 per nm², or 1/8 for each (1×1) cell of the unreconstructed face", "note": "Bonds cut: 1 Ti–Ti, 3 Si–Ti and 1 Ti–F.", "r²SCAN+rVV10": 6.91, "RPBE": 6.45, "rev-vdW-DF2": 7.19}, {"member": "7.7 per nm², or 3/2 for each (1×1) cell of the unreconstructed face", "note": "Bonds cut: 6 Si–Ti and 2 Ti–F.", "r²SCAN+rVV10": 6.99, "RPBE": 6.58, "rev-vdW-DF2": 7.33}, {"member": "11.5 per nm², or 9/4 for each (1×1) cell of the unreconstructed face", "note": "Bonds cut: 6 Si–Ti and 2 Ti–F.", "r²SCAN+rVV10": 7.23, "RPBE": 6.61, "rev-vdW-DF2": 7.44}, {"member": "15.3 per nm², or 3 for each (1×1) cell of the unreconstructed face", "note": "Bonds cut: 5 Si–Ti and 3 Ti–F.", "r²SCAN+rVV10": 7.77, "RPBE": 7.02, "rev-vdW-DF2": 7.9}, {"member": "23.0 per nm², or 9/2 for each (1×1) cell of the unreconstructed face", "note": "Bonds cut: 4 Si–Ti and 3 Ti–F. Its own record lists a doubt.", "r²SCAN+rVV10": 6.88, "RPBE": 6.24, "rev-vdW-DF2": 7.1}], "agreement": {"margin": 0.03, "all methods": {"on_each_member's_sign": {"agree": 5, "disagree": 0}, "on_each_pair's_order": {"agree": 8, "disagree": 0, "too_close_to_tell": 2}}, "RPBE against r²SCAN+rVV10": {"on_each_member's_sign": {"agree": 5, "disagree": 0}, "on_each_pair's_order": {"agree": 8, "disagree": 0, "too_close_to_tell": 2}, "mean_difference": -0.576, "mean_absolute_difference_as_percent_of_the_mean_size": 8.0, "mean_absolute_difference_in_changes_between_members_as_percent_of_their_mean_size": 41.0}, "rev-vdW-DF2 against r²SCAN+rVV10": {"on_each_member's_sign": {"agree": 5, "disagree": 0}, "on_each_pair's_order": {"agree": 9, "disagree": 0, "too_close_to_tell": 1}, "mean_difference": 0.236, "mean_absolute_difference_as_percent_of_the_mean_size": 3.3, "mean_absolute_difference_in_changes_between_members_as_percent_of_their_mean_size": 23.3}}}, {"quantity": "the energy to take off TiF(g), in eV", "methods_and_checks": ["r²SCAN+rVV10. Each value is one local removal from the lowest structure that a search found, with ligands from within 5 Å. What stays behind was only relaxed, so a value is an upper bound, and can jump by several eV between members with the atom that was within reach and how well its hole heals. All the methods share those structures, so their agreement doesn't make such a jump a trend in etching. None has been checked against a measurement. RPBE and rev-vdW-DF2 are single points on the r²SCAN+rVV10 structures and lattice, and of those only rev-vdW-DF2 has dispersion. The cell keeps the untreated lattice, so a modified layer can be strained. Energies have no zero-point, thermal or spin–orbit terms, and none is a barrier."], "members": [{"member": "3.8 per nm², or 3/4 for each (1×1) cell of the unreconstructed face", "note": "Bonds cut: 8 Si–Ti. It had 1 of its 1 ligand already.", "r²SCAN+rVV10": 5.75, "RPBE": 5.22, "rev-vdW-DF2": 5.9}, {"member": "5.1 per nm², or 1 for each (1×1) cell of the unreconstructed face", "note": "Bonds cut: 8 Si–Ti. It had 1 of its 1 ligand already.", "r²SCAN+rVV10": 5.75, "RPBE": 5.21, "rev-vdW-DF2": 5.9}], "agreement": {"margin": 0.03, "all methods": {"on_each_member's_sign": {"agree": 2, "disagree": 0}, "on_each_pair's_order": {"agree": 0, "disagree": 0, "too_close_to_tell": 1}}, "RPBE against r²SCAN+rVV10": {"on_each_member's_sign": {"agree": 2, "disagree": 0}, "on_each_pair's_order": {"agree": 0, "disagree": 0, "too_close_to_tell": 1}, "mean_difference": -0.535, "mean_absolute_difference_as_percent_of_the_mean_size": 9.3, "mean_absolute_difference_in_changes_between_members_as_percent_of_their_mean_size": null}, "rev-vdW-DF2 against r²SCAN+rVV10": {"on_each_member's_sign": {"agree": 2, "disagree": 0}, "on_each_pair's_order": {"agree": 0, "disagree": 0, "too_close_to_tell": 1}, "mean_difference": 0.15, "mean_absolute_difference_as_percent_of_the_mean_size": 2.6, "mean_absolute_difference_in_changes_between_members_as_percent_of_their_mean_size": null}}}, {"quantity": "the energy to take off TiF₄(g), in eV", "methods_and_checks": ["r²SCAN+rVV10. Each value is one local removal from the lowest structure that a search found, with ligands from within 5 Å. What stays behind was only relaxed, so a value is an upper bound, and can jump by several eV between members with the atom that was within reach and how well its hole heals. All the methods share those structures, so their agreement doesn't make such a jump a trend in etching. None has been checked against a measurement. RPBE and rev-vdW-DF2 are single points on the r²SCAN+rVV10 structures and lattice, and of those only rev-vdW-DF2 has dispersion. The cell keeps the untreated lattice, so a modified layer can be strained. Energies have no zero-point, thermal or spin–orbit terms, and none is a barrier."], "members": [{"member": "7.7 per nm², or 3/2 for each (1×1) cell of the unreconstructed face", "note": "Bonds cut: 5 Si–Ti, 6 Ti–F and 3 Si–F. It had 2 of its 4 ligands, but by the net change it left 1 of those behind, and took 3 from other atoms.", "r²SCAN+rVV10": 3.49, "RPBE": 1.07, "rev-vdW-DF2": 2.81}, {"member": "11.5 per nm², or 9/4 for each (1×1) cell of the unreconstructed face", "note": "Bonds cut: 1 Ti–Ti, 6 Si–Ti, 4 Ti–F and 3 Si–F. It had 2 of its 4 ligands, but by the net change it left 1 of those behind, and took 3 from other atoms.", "r²SCAN+rVV10": 3.96, "RPBE": 1.69, "rev-vdW-DF2": 3.09}, {"member": "15.3 per nm², or 3 for each (1×1) cell of the unreconstructed face", "note": "Bonds cut: 5 Si–Ti, 3 Ti–F and 3 Si–F. It had 3 of its 4 ligands, and took 1 from other atoms.", "r²SCAN+rVV10": 4.47, "RPBE": 1.85, "rev-vdW-DF2": 3.5}, {"member": "23.0 per nm², or 9/2 for each (1×1) cell of the unreconstructed face", "note": "Bonds cut: 4 Si–Ti, 6 Ti–F and 3 Si–F. It had 3 of its 4 ligands, but by the net change it left 2 of those behind, and took 3 from other atoms. Its own record lists a doubt.", "r²SCAN+rVV10": 3.5, "RPBE": 1.32, "rev-vdW-DF2": 2.46}], "agreement": {"margin": 0.03, "all methods": {"on_each_member's_sign": {"agree": 4, "disagree": 0}, "on_each_pair's_order": {"agree": 5, "disagree": 1}}, "RPBE against r²SCAN+rVV10": {"on_each_member's_sign": {"agree": 4, "disagree": 0}, "on_each_pair's_order": {"agree": 5, "disagree": 0, "too_close_to_tell": 1}, "mean_difference": -2.37, "mean_absolute_difference_as_percent_of_the_mean_size": 61.5, "mean_absolute_difference_in_changes_between_members_as_percent_of_their_mean_size": 43.2}, "rev-vdW-DF2 against r²SCAN+rVV10": {"on_each_member's_sign": {"agree": 4, "disagree": 0}, "on_each_pair's_order": {"agree": 5, "disagree": 0, "too_close_to_tell": 1}, "mean_difference": -0.89, "mean_absolute_difference_as_percent_of_the_mean_size": 23.1, "mean_absolute_difference_in_changes_between_members_as_percent_of_their_mean_size": 34.7}}}, {"quantity": "the energy to take off SiF₄(g), in eV", "methods_and_checks": ["r²SCAN+rVV10. Each value is one local removal from the lowest structure that a search found, with ligands from within 5 Å. What stays behind was only relaxed, so a value is an upper bound, and can jump by several eV between members with the atom that was within reach and how well its hole heals. All the methods share those structures, so their agreement doesn't make such a jump a trend in etching. None has been checked against a measurement. RPBE and rev-vdW-DF2 are single points on the r²SCAN+rVV10 structures and lattice, and of those only rev-vdW-DF2 has dispersion. The cell keeps the untreated lattice, so a modified layer can be strained. Energies have no zero-point, thermal or spin–orbit terms, and none is a barrier."], "members": [{"member": "7.7 per nm², or 3/2 for each (1×1) cell of the unreconstructed face", "note": "Bonds cut: 2 Ti–F and 1 Si–F. It had 4 of its 4 ligands already.", "r²SCAN+rVV10": 0.84, "RPBE": -0.39, "rev-vdW-DF2": 0.53}, {"member": "11.5 per nm², or 9/4 for each (1×1) cell of the unreconstructed face", "note": "Bonds cut: 1 Si–F and 1 Ti–F. It had 4 of its 4 ligands already.", "r²SCAN+rVV10": 0.66, "RPBE": -0.48, "rev-vdW-DF2": 0.35}, {"member": "15.3 per nm², or 3 for each (1×1) cell of the unreconstructed face", "note": "Bonds cut: 1 Si–F and 2 Ti–F. It had 4 of its 4 ligands already.", "r²SCAN+rVV10": 0.66, "RPBE": -0.7, "rev-vdW-DF2": 0.34}, {"member": "23.0 per nm², or 9/2 for each (1×1) cell of the unreconstructed face", "note": "Bonds cut: 1 Ti–F. It had 4 of its 4 ligands already. Its own record lists a doubt.", "r²SCAN+rVV10": 0.93, "RPBE": -0.45, "rev-vdW-DF2": 0.65}, {"member": "30.6 per nm², or 6 for each (1×1) cell of the unreconstructed face", "note": "Bonds cut: 1 Ti–F. It had 4 of its 4 ligands already.", "r²SCAN+rVV10": 0.6, "RPBE": -1.12, "rev-vdW-DF2": 0.21}], "agreement": {"margin": 0.03, "all methods": {"on_each_member's_sign": {"agree": 0, "disagree": 5}, "on_each_pair's_order": {"agree": 7, "disagree": 1, "too_close_to_tell": 2}}, "RPBE against r²SCAN+rVV10": {"on_each_member's_sign": {"agree": 0, "disagree": 5}, "on_each_pair's_order": {"agree": 7, "disagree": 1, "too_close_to_tell": 2}, "mean_difference": -1.37, "mean_absolute_difference_as_percent_of_the_mean_size": 185.1, "mean_absolute_difference_in_changes_between_members_as_percent_of_their_mean_size": 156.0}, "rev-vdW-DF2 against r²SCAN+rVV10": {"on_each_member's_sign": {"agree": 5, "disagree": 0}, "on_each_pair's_order": {"agree": 9, "disagree": 0, "too_close_to_tell": 1}, "mean_difference": -0.322, "mean_absolute_difference_as_percent_of_the_mean_size": 43.6, "mean_absolute_difference_in_changes_between_members_as_percent_of_their_mean_size": 27.4}}}]}